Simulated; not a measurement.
{"formula": "Na2Ra2UO2S4", "space_group": "P-1", "property": "Bader charges", "method": {"name": "r²SCAN, with Bader's analysis of the density", "program": "our DFT code", "known_error": "In our tests on over 100 crystals, our DFT code's and VASP's mean charges of an element differed by 0.01 e in the median, and by about 0.3 e at most, in perchlorates, where our DFT code's match a calculation with all the electrons."}, "notes": ["A Bader charge is not an oxidation state: in a salt it's usually smaller, and in an alloy it also counts how the atoms share the space.", "Our own script averages the atoms' charges, and gives any maximum of the density on a bond between two like atoms of a non-metal or metalloid to those atoms.", "The values leave out spin–orbit coupling.", "The remaining notes are on the crystal's structure and ground state.", "Nearly all the compounds of Ra from which the hull is built are copies of like elements' compounds, so a missing competing phase is likelier than usual.", "The gap in r²SCAN is typically 20 to 30% too narrow, by our tests."], "values": {"mean_charges_e": {"Na": 0.87, "Ra": 1.57, "U": 2.58, "O": -1.14, "S": -1.3}, "mean_basin_volumes_Å3": {"Na": 9.7, "Ra": 30.5, "U": 16.1, "O": 15.5, "S": 35.4}}, "structure": {"cell": {"a": 6.597, "b": 6.73, "c": 6.824, "alpha": 81.03, "beta": 67.33, "gamma": 74.58}, "sites": [["Na", "2i", 0.1049, 0.4098, 0.2135], ["Ra", "2i", 0.4165, 0.8059, 0.3199], ["U", "1a", 0, 0, 0], ["O", "2i", 0.224, 0.0914, 0.0492], ["S", "2i", 0.107, 0.2014, 0.6162], ["S", "2i", 0.3079, 0.6646, 0.8322]], "relaxed_in": "r²SCAN", "starting_structure": "a guess, made by putting other elements into another crystal's structure, with its cell estimated from like compounds, by learned potentials and a fit to DFT's volumes"}, "ground_state": {"method": "r²SCAN", "program": "our DFT code", "energy_above_hull_meV_per_atom": 0, "magnetic_order": "none"}, "run_times": {"this_property": ["Our DFT code, r²SCAN single point with Bader charges (11 atoms, 150 k-points): 18 s on 16 vCPUs (Intel Xeon)."]}}